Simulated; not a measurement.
{"reaction": "Ir(acac) + CH3OH → IrH(CH3O)(acac)", "what": "Oxidative addition in the gas: the metal inserts into the O–H bond of CH3OH.", "abbreviations": {"acac": "acetylacetonate, C5H7O2"}, "about": "One reaction of two uncharged molecules in the gas. The first is a precursor for atomic layer or chemical vapour deposition, a fragment of one or the product of its earlier exchanges, and the other a co-reactant, etchant, by-product or radical that it may meet. Such reactions run where doses overlap, and are only analogues of those on a surface. The reaction was listed by rule, so the same pair may react faster in another way, and its molecules may never have been made. Each is taken as a monomer, though some, such as BH3 and many of Al's, dimerise. Formulas show which atoms are joined, and no multiple bonds.", "method": {"program": "PySCF 2.15.1, in Gaussian basis sets with density fitting. Elements beyond Kr have scalar-relativistic core potentials, and lighter ones no relativity.", "search": "The learned potential OrbMol-v2 searched each molecule's shapes, conformers and spins. It sought the path from random guesses with the bonds half made, and by drawing the free molecules together, and followed each saddle down on both sides. Isomers of one complex are taken to interconvert freely.", "structures": "The lowest few forms of each molecule and the lowest path's saddles were relaxed in ωB97X-D3(BJ), in def2-TZVP with def2-SVP on C and H. So were that path's intermediates, and the reactants' complex and the deepest one where the potential binds them by over 34 kJ/mol, in one whole spin. That functional also gave the harmonic vibrations (by finite differences), the dipoles, the Mayer bond orders and the Hirshfeld charges, whose free atoms are spherical, spin-restricted Hartree–Fock ones.", "energies": "Single points on those structures in def2-TZVPD, with no counterpoise correction. ωB97M-V is the main method, and each molecule has the spin that is lowest in it. Open shells are unrestricted, and so is a singlet saddle, pair's complex or molecule with a partly filled d shell, where ωB97X-D3(BJ) finds that lower. Those states were tested for stability only in that functional, from which the others start. The d⁰ molecules of Cr, Ru and Os were tested too, unless a doubt says otherwise, but are taken as open shells only where all four functionals prefer that by 8 kJ/mol or more, since exact exchange favours it. Other singlet molecules are restricted and untested. r²SCAN has no exact exchange, and usually puts barriers too low. Spin–orbit coupling is left out, but for the levels of free O, OH and halogen atoms, which are from separate first-order PBE0 runs in our DFT code.", "thermal_terms": "Ideal gases at 1 bar, of rigid rotors with unscaled harmonic vibrations, each in one conformer. The entropy of modes under about 100 cm⁻¹ is damped by Grimme's formula. All the methods share these terms.", "rates": "Transition-state theory from the free reactants over each saddle, with Eckart's tunnelling. That is in series with their meeting, as hard spheres 5 Å across, and with the products' parting, by detailed balance with such a meeting (or for a single product, with its falling apart at kT/h). They're forward rates, in the limit of high pressure, with any complex in a steady state. An error of 10 kJ/mol changes one eightfold at 300 °C. The shared entropies' error can be tenfold too, and isn't in the spread."}, "known_errors": ["Against measurements on small molecules, ωB97M-V missed three of our five marks. Its reaction enthalpies are off by 7 kJ/mol on average (8%) in 27 cases with no transition metal, which passed, and by 20 (24%) in 14 with one, which missed. Its 16 rates of abstraction are off threefold on average, which passed. Its 12 other rates are off twentyfold, and their changes between like cases by 106%, which missed. The worst are its only two of transition metals: Ti(NMe2)4 with NH3 is ten million times too slow, for no known reason, and Fe(CO)4 with H2, which changes spin, 20,000 times too fast. Its 20 activation energies are off by 7 kJ/mol (42%), which missed. In that order CCSD(T), which lacks that Ti case, is off by 6%, 16%, elevenfold, eightfold and 21%. Four more cases have no calculated rate. Nearly all the rates are of silanes and germanes, and none is of Mo, W, Ru, Rh or Ir, nor of an exchange between centres, a silylation, an addition to an oxo or a transfer of O.", "In 47 random cases with a rate, most of them small, a separate search from other random starts gave one over ten times higher in 1 (2%), by 300,000 times, and over ten times lower in 2.", "DFT refines only the potential's lowest saddle for a stage, unless that fails. "], "molecules": {"Ir(acac)": {"spin": "singlet", "charges_e": ["Ir +0.05"], "dipole_D": 2.35, "symmetry_number": 2}, "CH3OH": {"spin": "singlet", "reacting_bonds": ["O–H 0.96 Å, order 0.98"], "charges_e": ["O -0.26"], "dipole_D": 1.78, "symmetry_number": 1}, "IrH(CH3O)(acac)": {"spin": "singlet", "other_spins_over_it_kJ_mol": {"triplet": {"ωB97M-V": 12.4, "PBE0-D3(BJ)": 9.1, "r²SCAN-D4": 2.9}}, "reacting_bonds": ["Ir–O 1.88 Å, order 1.00", "Ir–H 1.55 Å, order 0.98"], "charges_e": ["Ir +0.23"], "dipole_D": 5.16, "symmetry_number": 1}}, "the_parted_bond_in_the_product": "O–H 2.49 Å, order 0.00", "reaction_enthalpy_at_298_K_kJ_mol": {"ωB97M-V": -185.0, "PW6B95-D3(BJ)": -179.7, "PBE0-D3(BJ)": -184.1, "r²SCAN-D4": -204.7, "range": "25.0 kJ/mol, 13% of their mean size", "signs": "agree"}, "of_which_zero_point_kJ_mol": -2.9, "reaction_entropy_at_298_K_J_mol_K": -160.7, "ωB97M-V_reaction_free_energy_at_1_bar_kJ_mol": {"100 °C": -124.5, "200 °C": -107.9, "300 °C": -91.6, "400 °C": -75.4}, "paths": [{"whole_spin": "singlet", "tries": 88, "path": "The lowest found. A lower one may exist.", "stages": [{"saddle_between": "the reactants' complex and the product, by descents on the potential, whose saddle is like this one", "imaginary_mode_cm-1": "1195i", "enthalpy_over_the_free_reactants_at_298_K_kJ_mol": {"ωB97M-V": -65.3, "PW6B95-D3(BJ)": -64.1, "PBE0-D3(BJ)": -71.4, "r²SCAN-D4": -89.4, "range": "25.3 kJ/mol, 35% of their mean size", "signs": "agree"}, "of_which_zero_point_kJ_mol": -6.7, "entropy_at_298_K_J_mol_K": -163.3, "parting": ["O–H 1.33 Å, order 0.33"], "forming": ["Ir–O 2.06 Å, order 0.55", "Ir–H 1.62 Å, order 0.69"], "charge_on_the_first_reactants_atoms_e": 0.1, "structure_Å": "Ir 0.00 0.00 0.00; C -3.38 0.14 -2.50; H -3.79 -0.55 -3.26; H -4.12 0.29 -1.70; H -3.19 1.12 -2.97; C -2.10 -0.38 -1.90; O -1.61 0.41 -1.01; C -1.56 -1.60 -2.33; H -2.11 -2.13 -3.10; C -0.36 -2.19 -1.87; C 0.11 -3.49 -2.46; H -0.56 -3.86 -3.25; H 0.19 -4.24 -1.66; H 1.12 -3.35 -2.88; O 0.39 -1.70 -0.96; C -1.21 2.60 0.90; H -1.18 3.40 1.65; H -2.22 2.13 0.92; H -1.07 3.03 -0.11; O -0.19 1.67 1.20; H -0.66 0.44 1.41"}], "lowest_complexes_found": [{"what": "the reactants' complex", "enthalpy_over_the_free_reactants_at_298_K_kJ_mol": {"ωB97M-V": -119.4, "PW6B95-D3(BJ)": -113.2, "PBE0-D3(BJ)": -113.6, "r²SCAN-D4": -118.0, "range": "6.2 kJ/mol, 5% of their mean size", "signs": "agree"}, "entropy_at_298_K_J_mol_K": -156.3, "parting": ["O–H 0.97 Å, order 0.95"], "forming": ["Ir–O 2.13 Å, order 0.34", "Ir–H 2.54 Å, order 0.00"], "charge_on_the_first_reactants_atoms_e": -0.21}]}], "rates": {"°C": [100, 200, 300, 400], "log10_rate_constant_cm3_per_molecule_and_s": {"ωB97M-V": [-9.4, -9.3, -9.4, -9.7], "PW6B95-D3(BJ)": [-9.4, -9.3, -9.4, -9.8], "PBE0-D3(BJ)": [-9.4, -9.3, -9.3, -9.5], "r²SCAN-D4": [-9.4, -9.3, -9.3, -9.3], "range": [0.0, 0.0, 0.1, 0.5]}, "ωB97M-V_log10_chance_per_collision": [0.0, 0.0, -0.1, -0.4], "ωB97M-V_limited_at_300_°C_by": "the reactants' meeting, so this is only a ceiling, and the need to line up can make the real rate far lower", "ωB97M-V_tunnelling_factor_at_the_highest_saddle": [1.0, 1.0, 1.0, 1.0]}, "doubts": ["A single product has to lose its energy in collisions, so at a reactor's low pressure the rate can be far lower, or the product may fall apart in another way.", "Some of these results are doubtful; see the notes after them."], "notes_on_the_results": {"doubts": ["Its highest saddle lies below the free reactants in electronic energy, where transition-state theory overstates the rate. No barrier was sought on the way into the complex before it."]}, "run_times": ["search over shapes, conformers and spins, with the learned potential OrbMol-v2, 3 runs (6 to 21 atoms): 12 to 171 s each on 4 vCPUs (AMD EPYC).", "ωB97X-D3(BJ) relaxations and vibrations, and single points in four functionals, in PySCF (15 atoms): 2,078 s on 8 vCPUs (AMD EPYC).", "ωB97X-D3(BJ) relaxations and vibrations, and single points in four functionals, in PySCF (6 atoms): 31 s on 4 vCPUs (AMD EPYC).", "ωB97X-D3(BJ) relaxations and vibrations, and single points in four functionals, in PySCF, 2 runs (21 atoms): 1,363 to 7,947 s each on 16 vCPUs (AMD EPYC).", "search for a reaction's path, with the learned potential OrbMol-v2 (21 atoms): 646 s on 16 vCPUs (AMD EPYC).", "ωB97X-D3(BJ) saddle search and vibrations, and single points in four functionals, in PySCF (21 atoms): 1,651 s on 8 vCPUs (AMD EPYC).", "ωB97X-D3(BJ) relaxation of a complex, its vibrations, and single points in four functionals, in PySCF (21 atoms): 2,504 s on 8 vCPUs (AMD EPYC)."]}